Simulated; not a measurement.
{"series": "On metals with an adatom, a metal atom takes 2 PF₃", "what_changes": "the surface", "about": "These values are gathered from the members' own records, and the series may have further members that aren't given here. A pair of members is compared in the methods that have both. The methods disagree on it if two put it in opposite orders, each by more than any stated margin, and it's otherwise too close to tell if one is within that margin. Signs are counted likewise. A percentage is null where the mean size is within the margin. Agreement between methods doesn't show that they're right.", "quantities": [{"quantity": "the energy to take up the last ligand, in eV", "methods_and_checks": ["A model of a step in thermal atomic layer etching. Materials and reagents are varied systematically, so this pair needn't be a known or workable etch. Each value is the energy of its equation's right side less the left, so a large positive one is a very unfavourable step. What isn't in square brackets is a gas. Each gas is the one written molecule, though some would condense or form dimers, as those of Al and Ga do strongly. Plane-wave PAW DFT, with no zero-point terms. Learned potentials proposed the structures, r²SCAN+rVV10 converged them, and any other method is a single point on those. RPBE has no dispersion term, so can put a state that dispersion binds, as it does a large adsorbed molecule, far too high. This sort of step hasn't been checked against measurements on surfaces."], "members": [{"member": "Co(0001) with an adatom", "note": "[Co with 1 PF₃] + PF₃ → [Co with 2 PF₃]. By a learned potential, the surface with 2 PF₃ on its Co atom is metastable by about 1.3 eV.", "r²SCAN+rVV10": -1.62, "rev-vdW-DF2": -1.32, "RPBE": -0.59}, {"member": "Ni(111) with an adatom", "note": "[Ni with 1 PF₃] + PF₃ → [Ni with 2 PF₃]. By DFT, the surface with 1 PF₃ on its Ni atom is metastable by about 0.8 eV.", "r²SCAN+rVV10": -1.86, "rev-vdW-DF2": -1.44, "RPBE": -0.77}], "agreement": {"margin": 0.03, "rev-vdW-DF2 against r²SCAN+rVV10": {"on_each_member's_sign": {"agree": 2, "disagree": 0}, "on_each_pair's_order": {"agree": 1, "disagree": 0}, "mean_difference": 0.36, "mean_absolute_difference_as_percent_of_the_mean_size": 20.7, "mean_absolute_difference_in_changes_between_members_as_percent_of_their_mean_size": 50.0}, "RPBE against r²SCAN+rVV10": {"on_each_member's_sign": {"agree": 2, "disagree": 0}, "on_each_pair's_order": {"agree": 1, "disagree": 0}, "mean_difference": 1.06, "mean_absolute_difference_as_percent_of_the_mean_size": 60.9, "mean_absolute_difference_in_changes_between_members_as_percent_of_their_mean_size": 25.0}}}, {"quantity": "the energy for the atom to leave with its ligands, in eV", "methods_and_checks": ["A model of a step in thermal atomic layer etching. Materials and reagents are varied systematically, so this pair needn't be a known or workable etch. Each value is the energy of its equation's right side less the left, so a large positive one is a very unfavourable step. What isn't in square brackets is a gas. Each gas is the one written molecule, though some would condense or form dimers, as those of Al and Ga do strongly. Plane-wave PAW DFT, with no zero-point terms. Learned potentials proposed the structures, r²SCAN+rVV10 converged them, and any other method is a single point on those. RPBE has no dispersion term, so can put a state that dispersion binds, as it does a large adsorbed molecule, far too high. This sort of step hasn't been checked against measurements on surfaces."], "members": [{"member": "Co(0001) with an adatom", "note": "[Co with 2 PF₃] → [flat surface] + Co(PF₃)₂. By a learned potential, the surface with 2 PF₃ on its Co atom is metastable by about 1.3 eV.", "r²SCAN+rVV10": 3.98, "rev-vdW-DF2": 3.4, "RPBE": 2.15}, {"member": "Ni(111) with an adatom", "note": "[Ni with 2 PF₃] → [flat surface] + Ni(PF₃)₂. By a learned potential, the surface with 2 PF₃ on its Ni atom is metastable by about 0.4 eV.", "r²SCAN+rVV10": 3.31, "rev-vdW-DF2": 2.74, "RPBE": 1.5}], "agreement": {"margin": 0.03, "rev-vdW-DF2 against r²SCAN+rVV10": {"on_each_member's_sign": {"agree": 2, "disagree": 0}, "on_each_pair's_order": {"agree": 1, "disagree": 0}, "mean_difference": -0.575, "mean_absolute_difference_as_percent_of_the_mean_size": 15.8, "mean_absolute_difference_in_changes_between_members_as_percent_of_their_mean_size": 1.5}, "RPBE against r²SCAN+rVV10": {"on_each_member's_sign": {"agree": 2, "disagree": 0}, "on_each_pair's_order": {"agree": 1, "disagree": 0}, "mean_difference": -1.82, "mean_absolute_difference_as_percent_of_the_mean_size": 49.9, "mean_absolute_difference_in_changes_between_members_as_percent_of_their_mean_size": 3.0}}}, {"quantity": "the energy of the whole removal from this site, in eV", "methods_and_checks": ["A model of a step in thermal atomic layer etching. Materials and reagents are varied systematically, so this pair needn't be a known or workable etch. Each value is the energy of its equation's right side less the left, so a large positive one is a very unfavourable step. What isn't in square brackets is a gas. Each gas is the one written molecule, though some would condense or form dimers, as those of Al and Ga do strongly. Plane-wave PAW DFT, with no zero-point terms. Learned potentials proposed the structures, r²SCAN+rVV10 converged them, and any other method is a single point on those. RPBE has no dispersion term, so can put a state that dispersion binds, as it does a large adsorbed molecule, far too high. This sort of step hasn't been checked against measurements on surfaces."], "members": [{"member": "Co(0001) with an adatom", "note": "[surface] + 2 PF₃ → [flat surface] + Co(PF₃)₂.", "r²SCAN+rVV10": 1.09, "rev-vdW-DF2": 1.04, "RPBE": 0.94}, {"member": "Ni(111) with an adatom", "note": "[surface] + 2 PF₃ → [flat surface] + Ni(PF₃)₂.", "r²SCAN+rVV10": -0.21, "rev-vdW-DF2": -0.07, "RPBE": -0.14}], "agreement": {"margin": 0.03, "rev-vdW-DF2 against r²SCAN+rVV10": {"on_each_member's_sign": {"agree": 2, "disagree": 0}, "on_each_pair's_order": {"agree": 1, "disagree": 0}, "mean_difference": 0.045, "mean_absolute_difference_as_percent_of_the_mean_size": 14.6, "mean_absolute_difference_in_changes_between_members_as_percent_of_their_mean_size": 14.6}, "RPBE against r²SCAN+rVV10": {"on_each_member's_sign": {"agree": 2, "disagree": 0}, "on_each_pair's_order": {"agree": 1, "disagree": 0}, "mean_difference": -0.04, "mean_absolute_difference_as_percent_of_the_mean_size": 16.9, "mean_absolute_difference_in_changes_between_members_as_percent_of_their_mean_size": 16.9}}}, {"quantity": "the energy of the whole removal from the bulk crystal, in eV", "methods_and_checks": ["A model of a step in thermal atomic layer etching. Materials and reagents are varied systematically, so this pair needn't be a known or workable etch. Each value is the energy of its equation's right side less the left, so a large positive one is a very unfavourable step. What isn't in square brackets is a gas. Each gas is the one written molecule, though some would condense or form dimers, as those of Al and Ga do strongly. Plane-wave PAW DFT, with no zero-point terms. Learned potentials proposed the structures, r²SCAN+rVV10 converged them, and any other method is a single point on those. RPBE has no dispersion term, so can put a state that dispersion binds, as it does a large adsorbed molecule, far too high. This sort of step hasn't been checked against measurements on surfaces."], "members": [{"member": "Co(0001) with an adatom", "note": "[Co's share of the crystal] + 2 PF₃ → Co(PF₃)₂. It doesn't depend on the face.", "r²SCAN+rVV10": 1.95, "rev-vdW-DF2": 2.12, "RPBE": 1.79}, {"member": "Ni(111) with an adatom", "note": "[Ni's share of the crystal] + 2 PF₃ → Ni(PF₃)₂. It doesn't depend on the face.", "r²SCAN+rVV10": 1.09, "rev-vdW-DF2": 1.07, "RPBE": 0.86}], "agreement": {"margin": 0.03, "rev-vdW-DF2 against r²SCAN+rVV10": {"on_each_member's_sign": {"agree": 2, "disagree": 0}, "on_each_pair's_order": {"agree": 1, "disagree": 0}, "mean_difference": 0.075, "mean_absolute_difference_as_percent_of_the_mean_size": 6.3, "mean_absolute_difference_in_changes_between_members_as_percent_of_their_mean_size": 22.1}, "RPBE against r²SCAN+rVV10": {"on_each_member's_sign": {"agree": 2, "disagree": 0}, "on_each_pair's_order": {"agree": 1, "disagree": 0}, "mean_difference": -0.195, "mean_absolute_difference_as_percent_of_the_mean_size": 12.8, "mean_absolute_difference_in_changes_between_members_as_percent_of_their_mean_size": 8.1}}}]}